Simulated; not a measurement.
{"formula": "Ba2SiP2", "space_group": "P2_1/c", "property": "Bader charges", "method": {"name": "r²SCAN+rVV10, with Bader's analysis of the density", "program": "our DFT code", "known_error": "In our tests on over 100 crystals, our DFT code's and VASP's mean charges of an element differed by 0.01 e in the median, and by about 0.3 e at most, in perchlorates, where our DFT code's match a calculation with all the electrons."}, "notes": ["Sites are numbered by element in the order of the structure's list, and are given only where an element's atoms differ by 0.05 e or more.", "A Bader charge is not an oxidation state: in a salt it's usually smaller, and in an alloy it also counts how the atoms share the space.", "Our own script averages the atoms' charges, and gives any maximum of the density on a bond between two like atoms of a non-metal or metalloid to those atoms."], "caution": "The crystal's structure or ground state is in some doubt; see the notes after the results.", "values": {"mean_charges_e": {"Ba": 1.33, "Si": 0.84, "P": -1.74}, "charges_of_unlike_sites_e": {"Ba1": 1.37, "Ba2": 1.28}, "mean_basin_volumes_Å3": {"Ba": 27.7, "Si": 16.6, "P": 36.1}}, "structure": {"cell": {"a": 8.529, "b": 9.501, "c": 7.42, "beta": 106.34}, "sites": [["Ba", "4e", 0.0087, 0.1464, 0.265], ["Ba", "4e", 0.4846, 0.6637, 0.1008], ["Si", "4e", 0.3619, 0.0127, 0.9641], ["P", "4e", 0.2418, 0.5917, 0.6557], ["P", "4e", 0.2467, 0.0941, 0.6794]], "relaxed_in": "r²SCAN+rVV10", "starting_structure": "a guess, made by putting other elements into another crystal's structure, and relaxing or resizing it with learned potentials"}, "ground_state": {"method": "r²SCAN+rVV10", "program": "our DFT code", "energy_above_hull_meV_per_atom": 0, "magnetic_order": "none"}, "notes_on_the_results": {"notes": ["The remaining notes are on the crystal's structure and ground state.", "At its size, the gap in r²SCAN+rVV10 is typically 20 to 40% too narrow, by our tests, and can be under half the real one."]}, "run_times": {"this_property": ["Our DFT code, r²SCAN+rVV10 single point with Bader charges (20 atoms, 72 k-points): 15 s on 16 vCPUs (AMD EPYC)."]}}